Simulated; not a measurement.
{"series": "Pairs of Si on a site of As with a defect on a site of Ga in zinc-blende GaAs, at the charge -2", "what_changes": "the partner", "about": "These values are gathered from the members' own records, and the series may have further members that aren't given here. A pair of members is compared in the methods that have both. The methods disagree on it if two put it in opposite orders, each by more than any stated margin, and it's otherwise too close to tell if one is within that margin. Signs are counted likewise. A percentage is null where the mean size is within the margin. Agreement between methods doesn't show that they're right.", "quantities": [{"quantity": "the relaxation volume with the Fermi level tied to the valence band's edge, in Å³", "methods_and_checks": ["Plane-wave PAW DFT, from supercells' stresses, with each method on its own lattice. Against measurements, and as a share of their mean size, HSE06 missed the volumes of 12 dopants in Si, Ge, GaAs and diamond by 20% on average, the pressure shifts of 16 levels in Si, Ge, GaAs and InP by 19%, and the traceless dipoles of 6 defects in Si and diamond by 26%, with every clear sign right. Most of those levels' shifts are largely the band's own. No other host was checked, and so no oxide or nitride."], "members": [{"member": "Cu on a site of Ga", "note": "In the search this pair lay above its separated parts at every Fermi level, so it isn't bound, and would last only while they can't move.", "HSE06": -4.4, "DD-r²SCAN": -4.9, "r²SCAN": -5.6}, {"member": "a vacancy of Ga", "HSE06": -13.6, "DD-r²SCAN": -13.3, "r²SCAN": -14.5}], "agreement": {"margin": 0.7, "all methods": {"on_each_member's_sign": {"agree": 2, "disagree": 0}, "on_each_pair's_order": {"agree": 1, "disagree": 0}}, "DD-r²SCAN against HSE06": {"on_each_member's_sign": {"agree": 2, "disagree": 0}, "on_each_pair's_order": {"agree": 1, "disagree": 0}, "mean_difference": -0.1, "mean_absolute_difference_as_percent_of_the_mean_size": 4.4, "mean_absolute_difference_in_changes_between_members_as_percent_of_their_mean_size": 8.7}, "r²SCAN against HSE06": {"on_each_member's_sign": {"agree": 2, "disagree": 0}, "on_each_pair's_order": {"agree": 1, "disagree": 0}, "mean_difference": -1.05, "mean_absolute_difference_as_percent_of_the_mean_size": 11.7, "mean_absolute_difference_in_changes_between_members_as_percent_of_their_mean_size": 3.3}}}]}